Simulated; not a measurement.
{"formula": "Cs2TiTe2Se", "space_group": "P-1", "property": "effective masses", "method": {"name": "r²SCAN+rVV10 without spin–orbit coupling or phonons, as the bare bands' conductivity masses, averaged over each edge's carriers at 300 K", "program": "The DFT code and BoltzTraP2 26.3.1"}, "notes": ["A carrier's mass is the harmonic mean over directions.", "The distance to the next band is the least at one k-point, among the states within 0.1 eV of the edge.", "A density-of-states mass gives the effective density of states at 300 K, and can lie under the conductivity mass where a band isn't parabolic.", "Spin–orbit coupling on its heavy atoms can change the masses markedly.", "Values are capped at 50 mₑ. A heavier mass is only rough, and the interpolation's noise can make it far too light.", "Coordinates of k are in the reciprocal axes of the conventional cell.", "The remaining notes are on the crystal's structure and ground state.", "Without spin–orbit coupling, a narrow gap in r²SCAN+rVV10 of a compound of Sb, Te, Hg or Tl can be too wide as well as too narrow."], "caution": "Some of these results are doubtful; see the notes after them.", "structure": {"cell": {"a": 7.713, "b": 8.193, "c": 9.503, "alpha": 73.83, "beta": 70.59, "gamma": 68.42}, "sites": [["Cs", "2i", 0.0808, 0.1799, 0.1589], ["Cs", "2i", 0.3639, 0.5473, 0.3166], ["Ti", "2i", 0.3772, 0.0477, 0.6699], ["Te", "2i", 0.1485, 0.3527, 0.7282], ["Te", "2i", 0.3931, 0.8214, 0.9145], ["Se", "2i", 0.3048, 0.9328, 0.4894]], "relaxed_in": "r²SCAN+rVV10", "starting_structure": "a guess, made by putting other elements into another crystal's structure, and relaxing or resizing it with learned potentials"}, "values": {"electron_mass_mₑ": 48, "electron_masses_by_direction_mₑ": {"at 7° from a": 24, "at 5° from [01−1]": "over 50", "at 8° from [1−1−1]": "over 50"}, "electron_density_of_states_mass_mₑ": 15, "effective_density_of_conduction_states_at_300_K_per_cm3": 1.4e+21, "conduction_bottom_at": "Γ", "distance_to_the_next_conduction_band_eV": 0.58, "hole_mass_mₑ": 2.9, "hole_masses_by_direction_mₑ": {"at 11° from [11−1]": 1.8, "at 12° from [011]": 3.4, "at 27° from the normal to the bc plane": 4.8}, "hole_density_of_states_mass_mₑ": 4.0, "effective_density_of_valence_states_at_300_K_per_cm3": 2e+20, "valence_top_at": "near k = (0.1, 0.32, 0.35)", "distance_to_the_next_valence_band_eV": 0.05}, "ground_state": {"method": "r²SCAN+rVV10", "program": "dft", "energy_above_hull_meV_per_atom": 32, "magnetic_order": "none"}, "notes_on_the_results": {"notes": ["Electrons, whose edge lies at Γ: 23.8 mₑ at 7° from a, 74 at 5° from [01−1] and 130 at 8° from [1−1−1], with a harmonic mean of 47.5. Their density-of-states mass, with all bands and valleys, is 14.8 mₑ. At the edge's own wavevector, the next band lies 0.59 eV higher. Among the states within 0.1 eV of the edge, that vertical distance falls to about 0.58 eV."], "on_the_method": {"known_error": "We have no test on bands as narrow as its electrons', whose masses depend strongly on the functional, and whose real carriers often hop as small polarons, while in our tests the holes' masses of nine semiconductors were 13% off HSE06's."}}, "run_times": {"this_property": ["r²SCAN+rVV10 single point with band energies, 5 runs (12 atoms, 3×3×3 k-mesh): from 15 s (bands at 292 k-points) to 41 s (bands at 320 k-points) on 16 vCPUs, summing to 2.4 min.", "r²SCAN+rVV10 single point with band energies (12 atoms, 3×3×3 k-mesh, bands at 2 k-points): 26 s on 4 vCPUs (Intel Xeon).", "BoltzTraP2, band interpolation and Boltzmann transport (12 atoms, 5 bands, 587 irreducible k-points): 7 s on 4 vCPUs (AMD EPYC).", "Together these used 40 vCPU-minutes."]}}